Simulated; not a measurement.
{"formula": "CaSb3", "space_group": "C2/m", "property": "Bader charges", "method": {"name": "r²SCAN+rVV10, with Bader's analysis of the density", "program": "our DFT code", "known_error": "In our tests on over 100 crystals, our DFT code's and VASP's mean charges of an element differed by 0.01 e in the median, and by about 0.3 e at most, in perchlorates, where our DFT code's match a calculation with all the electrons."}, "notes": ["Sites are numbered by element in the order of the structure's list, and are given only where an element's atoms differ by 0.05 e or more.", "A Bader charge is not an oxidation state: in a salt it's usually smaller, and in an alloy it also counts how the atoms share the space.", "Our own script averages the atoms' charges, and gives any maximum of the density on a bond between two like atoms of a non-metal or metalloid to those atoms.", "Electrons between the atoms, as in an electride, count as an atom's unless the density has a maximum there.", "The values leave out spin–orbit coupling."], "structure": {"cell": {"a": 9.773, "b": 8.363, "c": 6.271, "beta": 111.25}, "sites": [["Ca", "4i", 0.1613, 0, 0.3149], ["Sb", "4i", 0.4705, 0, 0.7605], ["Sb", "8j", 0.1381, 0.2178, 0.7802]], "relaxed_in": "r²SCAN+rVV10", "starting_structure": "a guess, made by putting other elements into another crystal's structure, and relaxing or resizing it with learned potentials"}, "values": {"mean_charges_e": {"Ca": 1.42, "Sb": -0.47}, "charges_of_unlike_sites_e": {"Sb1": -0.14, "Sb2": -0.64}, "mean_basin_volumes_Å3": {"Ca": 15.6, "Sb": 34.6}}, "ground_state": {"method": "r²SCAN+rVV10", "program": "our DFT code", "energy_above_hull_meV_per_atom": 31, "magnetic_order": "none"}, "notes_on_the_results": {"notes": ["The remaining notes are on the crystal's structure and ground state.", "Another structure of this formula, one built by analogy with a form of CaAs₃, in space group P-1, lies 16 meV per atom below the crystal."]}, "run_times": {"this_property": ["Our DFT code, r²SCAN+rVV10 single point with Bader charges (8 atoms, 384 k-points): 12 s on 16 vCPUs (AMD EPYC)."]}}